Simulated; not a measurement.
{"property": "how strain changes a point defect's energies", "host": "rhombohedral LaAlO3", "formula": "LaAlO3", "defect": "N on a site of O paired with N on a site of O", "symbol": "N_O–N_O", "method": "Plane-wave PAW DFT, in a supercell of 160 sites with one k-point away from Γ, Gaussian smearing of 0.01 eV and no symmetry, at 0 K and without vibrations, dispersion or spin–orbit coupling. Each charge starts from its own lowest site, structure and spin, which a search of many sites, rebonded shapes and random moves had found in r²SCAN and HSE06, without strain and with an older build. HSE06 relaxed the atoms to 0.005 eV/Å without strain, and to 0.01 at each strain of the series. DD-r²SCAN and r²SCAN each moved the atoms again, without strain. Each method has its own lattice and elastic constants, and its cutoff's middle is 510 eV in HSE06, 570 eV in DD-r²SCAN and 570 eV in r²SCAN. DD-r²SCAN is a dielectric-dependent global hybrid on r²SCAN, whose 22.6% of exact exchange is the inverse of r²SCAN's optical permittivity. Each relaxed cell was searched for lower electronic states, with an open shell's net spin held. A strained one starts from the unstrained structure and magnetic order, so another form may come lower under strain. Dipoles come from the stress less the perfect supercell's, averaged over the defect's own symmetry. Charged formation energies have Kumagai and Oba's correction, with r²SCAN's static permittivity and its slope in the strain. Their dipoles take the band edge's own slope, in place of the program's estimated offset.", "known_error": "Against measurements, and as a share of their mean size, HSE06 missed the volumes of 12 dopants in Si, Ge, GaAs and diamond by 20% on average, the pressure shifts of 16 levels in Si, Ge, GaAs and InP by 19%, and the traceless dipoles of 6 defects in Si and diamond by 26%, with every clear sign right. Most of those levels' shifts are largely the band's own. No other host was checked, and so no oxide or nitride.", "definitions": "Strain and stress are positive in tension. The conventional cell's a lies along x and its b in the plane of x and y, and tensors are listed as xx, yy, zz, yz, xz and xy. The elastic dipole is minus the formation energy's slope in the strain, with the atoms' chemical potentials fixed. The relaxation volume is that energy's slope in the pressure, where 1 Å³ is 6.24 meV/GPa. It's the crystal's change of volume at a fixed number of sites. An atom's listed neighbours are only its nearest, and may leave out bonds that are over about a tenth longer. A charged defect's values depend on where its electrons go, and have the Fermi level tied to the valence band's top unless they name the conduction band. Where a strain splits either edge, dipoles and slopes take its mean, while the series takes the highest valence state and the lowest conduction one. Under biaxial strain the crystal is a film on the named plane with a free face, and under uniaxial stress a bar along the named direction with free sides, both by linear elasticity. Slopes are for the printed orientation under each equivalent plane or direction. The series takes at each sign the one that lowers the energy most, as if the defect could turn. Each charge is oriented and turned by itself, so the difference of two charges' printed slopes needn't be a level's. The values hold only for the printed form and its copies under the host's symmetry. Any form on an unlike site or along an unlike bond wasn't strained, though it can lie close in energy and have slopes of the other sign.", "notes": ["This host's stress is far from linear in a strain of 1%, so its elastic constants, and the volumes and slopes that rest on them, are rough.", "By the search it can also take the charge -2, 0 and +1, at which it wasn't strained.", "All the methods share a supercell and k-point that needn't have the host's symmetry. Where an unpaired electron has nearly equal orbitals to choose from, that can pick one or turn the dipole.", "In HSE06 even the far atoms around the charge +4 moved by a mean 0.14 Å, so its dipole probably depends on the supercell.", "At a uniaxial strain of +1% in HSE06, the charge +4 may have changed its form, as its energy is 19 meV higher than the stresses account for.", "The series has no value for the charge +4 at a biaxial strain of -2%, since the whole supercell distorted, so the strained host may not be stable around it.", "At a biaxial strain of -2% in HSE06, the charge +3 may have changed its form, as its energy is 228 meV higher than the stresses account for.", "The series has no value for the charge +3 at a biaxial strain of -1%, since the whole supercell distorted, so the strained host may not be stable around it.", "The series has no value for the charge +2 at a biaxial strain of -2% and a biaxial strain of -1%, since the whole supercell distorted, so the strained host may not be stable around it."], "host_crystal": {"space_group": "R-3c", "a_b_c_Å": {"HSE06": [5.359, 5.359, 13.07], "DD-r²SCAN": [5.341, 5.341, 13.046], "r²SCAN": [5.369, 5.369, 13.111]}, "volume_per_atom_Å3": {"HSE06": 10.83, "DD-r²SCAN": 10.74, "r²SCAN": 10.91}, "bulk_modulus_GPa": {"HSE06": 200, "DD-r²SCAN": 211, "r²SCAN": 200}, "elastic_constants_in_HSE06_GPa": {"C11": 333, "C12": 166, "C13": 95, "C14": 47, "C24": -47, "C33": 425, "C44": 115, "C56": 47, "C66": 83}, "band_gap_eV": {"HSE06": 5.46, "DD-r²SCAN": 6.22, "r²SCAN": 4.39}, "gap_under_pressure_meV_per_GPa": {"HSE06": -9.1, "DD-r²SCAN": -8.3, "r²SCAN": -5.9}, "dipole_to_add_per_unit_charge_for_the_conduction_band_in_HSE06_eV": [-3.9, -3.9, 2.6, 0.0, 0.0, 0.0]}, "states": [{"charge": 4, "net_spin_μB": 0, "structure_in_HSE06": {"point_group_within_0.1_Å": "1", "in_words": "One N has 1 N at 1.10 Å, 1 La at 2.46 Å and 1 La at 2.72 Å, and lies 0.79 Å from a site of O, which in the perfect crystal has 6 neighbours at a mean 2.42 Å. One N has 1 N at 1.10 Å, 1 La at 2.45 Å and 1 La at 2.69 Å, and lies 0.53 Å from a site of O, which in the perfect crystal has 6 neighbours at a mean 2.42 Å. A site of O, which in the perfect crystal has 6 neighbours at a mean 2.42 Å, is empty, with 2 Al at 2.07 to 2.15 Å, 1 La at 2.62 Å, 2 La at 2.83 to 2.89 Å and 1 La at 3.08 Å from its middle. The host's other largest moves are O by 0.55 Å, O by 0.45 Å, Al by 0.42 Å and O by 0.41 Å.", "nearest_atoms_Å": ["N 0.82 -0.71 -0.66", "N 0.30 0.26 -0.61", "Al -0.92 2.13 2.44", "Al -1.20 -1.44 0.23", "O -2.01 -0.15 -0.70", "O 0.10 -1.56 1.43", "La 1.87 -2.92 -0.96", "La -1.10 2.24 -0.99", "O 3.23 -0.21 -1.06", "La -3.75 0.43 1.31", "La 1.94 0.49 1.51", "La -0.98 -1.18 3.60"]}, "Bader_charges_and_volumes_in_HSE06": "N -0.18 e and 8.1 Å³; N -0.17 e and 8.6 Å³; the perfect host's Al +2.59 e and 3.1 Å³; the perfect host's La +2.19 e and 16.3 Å³; the perfect host's O -1.59 e and 11.6 Å³", "elastic_dipole_eV": {"HSE06": [21.7, 19.9, 33.7, 0.7, 0.0, 2.9], "DD-r²SCAN": [23.9, 24.1, 29.5, -0.1, -1.9, 1.7], "r²SCAN": [21.7, 22.1, 29.0, 0.4, -1.4, 1.6]}, "relaxation_volume_Å3": {"HSE06": 19.9, "DD-r²SCAN": 19.5, "r²SCAN": 19.3}, "relaxation_volume_with_the_Fermi_level_at_the_conduction_band_Å3": {"HSE06": 14.1, "DD-r²SCAN": 14.2, "r²SCAN": 15.5}, "slopes_of_the_formation_energy": {"meV_per_%_of_biaxial_strain": {"(0 0 1)": {"HSE06": -265, "DD-r²SCAN": -351, "r²SCAN": -310}}, "meV_per_%_of_strain_under_uniaxial_stress": {"[1 0 0]": {"HSE06": -68, "DD-r²SCAN": -81, "r²SCAN": -64}, "[1 1 0]": {"HSE06": -92, "DD-r²SCAN": -116, "r²SCAN": -102}, "[0 1 0]": {"HSE06": -15, "DD-r²SCAN": -50, "r²SCAN": -43}}}}, {"charge": 3, "net_spin_μB": 1, "structure_in_HSE06": {"point_group_within_0.04_Å": "1", "in_words": "One N has 1 N at 1.17 Å, 1 Al at 2.01 Å and 1 La at 2.72 Å, and lies on a site of O, which in the perfect crystal has 6 neighbours at a mean 2.42 Å. One N lies between the sites, with 1 N at 1.17 Å, 1 Al at 1.91 Å and 2 La at 2.50 to 2.57 Å. A site of O, which in the perfect crystal has 6 neighbours at a mean 2.42 Å, is empty, with 2 Al at 2.08 to 2.18 Å and 4 La at 2.77 to 2.98 Å from its middle. The host's other largest moves are Al by 0.42 Å and La by 0.32 Å. The largest moments, in μB, are 0.38 on N and 0.34 on N.", "nearest_atoms_Å": ["N 0.05 0.75 -1.04", "N -0.05 0.05 -0.11", "Al 1.82 -0.26 0.11", "Al -1.43 1.43 -2.22", "Al -1.39 -1.81 2.33", "La -1.48 1.55 1.30", "La -1.42 -1.86 -1.13", "La 1.49 3.05 -1.05", "La 1.46 -0.14 3.43", "La 1.44 -3.39 1.15"]}, "Bader_charges_and_volumes_in_HSE06": "N -0.48 e and 9.6 Å³; N -0.52 e and 10.0 Å³", "elastic_dipole_eV": {"HSE06": [20.8, 17.4, 18.1, 1.4, 0.9, -0.7], "DD-r²SCAN": [20.6, 17.9, 18.4, 2.3, 1.1, -0.7], "r²SCAN": [20.1, 17.1, 17.7, 1.6, 1.1, -0.8]}, "relaxation_volume_Å3": {"HSE06": 15.0, "DD-r²SCAN": 14.4, "r²SCAN": 14.6}, "relaxation_volume_with_the_Fermi_level_at_the_conduction_band_Å3": {"HSE06": 10.7, "DD-r²SCAN": 10.4, "r²SCAN": 11.8}, "slopes_of_the_formation_energy": {"meV_per_%_of_biaxial_strain": {"(0 0 1)": {"HSE06": -301, "DD-r²SCAN": -304, "r²SCAN": -293}}, "meV_per_%_of_strain_under_uniaxial_stress": {"[1 0 0]": {"HSE06": -84, "DD-r²SCAN": -78, "r²SCAN": -78}, "[1 1 0]": {"HSE06": -43, "DD-r²SCAN": -53, "r²SCAN": -43}, "[0 1 0]": {"HSE06": -72, "DD-r²SCAN": -83, "r²SCAN": -76}}}}, {"charge": 2, "net_spin_μB": 2, "structure_in_HSE06": {"point_group_within_0.04_Å": "1", "in_words": "One N has 1 N at 1.27 Å, 1 Al at 2.07 Å and 2 La at 2.69 to 2.79 Å, and lies 0.38 Å from a site of O, which in the perfect crystal has 6 neighbours at a mean 2.42 Å. One N has 1 N at 1.27 Å, 1 Al at 1.92 Å and 2 La at 2.41 to 2.47 Å, and lies 1.09 Å from a site of O, which in the perfect crystal has 6 neighbours at a mean 2.42 Å. The host's other largest moves are Al by 0.33 Å. The largest moments, in μB, are 0.71 on N and 0.70 on N.", "nearest_atoms_Å": ["N 0.07 0.38 -0.51", "N -0.10 -0.37 0.51", "Al 1.81 -0.40 0.31", "La -1.37 1.40 1.52", "La -1.29 -2.02 -0.89"]}, "Bader_charges_and_volumes_in_HSE06": "N -0.84 e and 10.6 Å³; N -0.79 e and 10.7 Å³", "elastic_dipole_eV": {"HSE06": [18.0, 11.0, 8.8, 5.2, 0.5, -2.0], "DD-r²SCAN": [18.0, 11.9, 8.9, 6.1, 0.4, -1.5], "r²SCAN": [17.5, 11.1, 8.5, 5.4, 0.4, -1.7]}, "relaxation_volume_Å3": {"HSE06": 10.2, "DD-r²SCAN": 9.9, "r²SCAN": 10.0}, "relaxation_volume_with_the_Fermi_level_at_the_conduction_band_Å3": {"HSE06": 7.3, "DD-r²SCAN": 7.3, "r²SCAN": 8.1}, "slopes_of_the_formation_energy": {"meV_per_%_of_biaxial_strain": {"(0 0 1)": {"HSE06": -251, "DD-r²SCAN": -261, "r²SCAN": -248}}, "meV_per_%_of_strain_under_uniaxial_stress": {"[1 0 0]": {"HSE06": -77, "DD-r²SCAN": -70, "r²SCAN": -70}, "[1 1 0]": {"HSE06": -15, "DD-r²SCAN": -34, "r²SCAN": -23}, "[0 1 0]": {"HSE06": -74, "DD-r²SCAN": -79, "r²SCAN": -74}}}}], "levels": [{"transition": "(+4/+3)", "above_the_valence_band_eV": {"HSE06": 1.08, "DD-r²SCAN": 1.34, "r²SCAN": 0.34}, "growth_of_its_distance_from_the_valence_band_meV_per_GPa": {"HSE06": -31, "DD-r²SCAN": -32, "r²SCAN": -29}, "growth_of_its_distance_from_the_conduction_band_meV_per_GPa": {"HSE06": 22, "DD-r²SCAN": 24, "r²SCAN": 23}}, {"transition": "(+3/+2)", "above_the_valence_band_eV": {"HSE06": 1.71, "DD-r²SCAN": 2.0, "r²SCAN": 0.96}, "growth_of_its_distance_from_the_valence_band_meV_per_GPa": {"HSE06": -30, "DD-r²SCAN": -28, "r²SCAN": -29}, "growth_of_its_distance_from_the_conduction_band_meV_per_GPa": {"HSE06": 21, "DD-r²SCAN": 20, "r²SCAN": 23}}], "agreement_of_the_methods": "Each of the defect's volumes and slopes has 3 methods. Of the 22 that aren't close to zero, they agree on every sign, and their range is a median 9% of the largest size. They agree on the order of the charges' volumes.", "series_in_HSE06": {"hydrostatic_pressure": {"volume_change_%": [-1.5, 0.0, 1.5], "pressure_GPa": [3.1, 0.0, -2.89], "band_gap_eV": [5.426, 5.456, 5.486], "charge_+4": {"change_in_formation_energy_meV": [371, 0, -378], "the_same_at_the_conduction_band_meV": [250, 0, -258], "mean_distance_from_N_to_its_1_nearest_N_Å": [1.102, 1.101, 1.101]}, "charge_+3": {"change_in_formation_energy_meV": [278, 0, -283], "the_same_at_the_conduction_band_meV": [188, 0, -193], "mean_distance_from_N_to_its_1_nearest_N_Å": [1.17, 1.169, 1.169]}, "charge_+2": {"change_in_formation_energy_meV": [189, 0, -193], "the_same_at_the_conduction_band_meV": [128, 0, -133], "mean_distance_from_N_to_its_1_nearest_N_Å": [1.271, 1.27, 1.269]}, "(+4/+3)_above_the_valence_band_eV": [0.984, 1.077, 1.172], "(+3/+2)_above_the_valence_band_eV": [1.618, 1.707, 1.797]}, "biaxial_strain_on_(0 0 1)": {"strain_%": [-2.0, -1.0, 0.0, 1.0, 2.0], "stress_GPa": [-9.81, -4.72, 0.0, 4.4, 8.5], "volume_change_per_unit_strain": 1.55, "band_gap_eV": [5.244, 5.36, 5.456, 5.516, 5.526], "rise_of_the_valence_top_beyond_its_mean_slope_meV": [13, 3, 0, 23, 87], "charge_+4": {"change_in_formation_energy_meV": [null, 278, 0, -171, -194], "the_same_at_the_conduction_band_meV": [null, -107, 0, 68, 86], "mean_distance_from_N_to_its_1_nearest_N_Å": [null, 1.101, 1.101, 1.102, 1.102]}, "charge_+3": {"change_in_formation_energy_meV": [682, null, 0, -247, -397], "the_same_at_the_conduction_band_meV": [46, null, 0, -67, -187], "mean_distance_from_N_to_its_1_nearest_N_Å": [1.167, null, 1.169, 1.17, 1.17]}, "charge_+2": {"change_in_formation_energy_meV": [null, null, 0, -213, -354], "the_same_at_the_conduction_band_meV": [null, null, 0, -93, -215], "mean_distance_from_N_to_its_1_nearest_N_Å": [null, null, 1.27, 1.27, 1.271]}, "(+4/+3)_above_the_valence_band_eV": [null, null, 1.077, 1.001, 0.874], "(+3/+2)_above_the_valence_band_eV": [null, null, 1.707, 1.741, 1.75]}, "uniaxial_stress_along_[1 0 0]_unless_another_is_named": {"strain_%": [-1.0, 0.0, 1.0], "stress_GPa": [-2.82, 0.0, 3.0], "volume_change_per_unit_strain": 0.34, "band_gap_eV": [4.99, 5.456, 5.163], "rise_of_the_valence_top_beyond_its_mean_slope_meV": [78, 0, 32], "charge_+4": {"direction": ["[0 1 0]", null, "[1 1 0]"], "change_in_formation_energy_meV": [399, 0, 59], "the_same_at_the_conduction_band_meV": [-1466, 0, -1114], "mean_distance_from_N_to_its_1_nearest_N_Å": [1.099, 1.101, 1.101]}, "charge_+3": {"direction": ["[1 1 0]", null, "[1 0 0]"], "change_in_formation_energy_meV": [291, 0, 18], "the_same_at_the_conduction_band_meV": [-1107, 0, -862], "mean_distance_from_N_to_its_1_nearest_N_Å": [1.17, 1.169, 1.17]}, "charge_+2": {"direction": ["[1 1 0]", null, "[1 0 0]"], "change_in_formation_energy_meV": [190, 0, -2], "the_same_at_the_conduction_band_meV": [-743, 0, -588], "mean_distance_from_N_to_its_1_nearest_N_Å": [1.27, 1.27, 1.273]}, "(+4/+3)_above_the_valence_band_eV": [0.969, 1.077, 1.036], "(+3/+2)_above_the_valence_band_eV": [1.606, 1.707, 1.688]}}, "run_times": ["HSE06 relaxation and search for lower states of the perfect supercell, in the DFT code (160 atoms): 37 s on one H200.", "HSE06 relaxation and search for lower states, in the DFT code, 3 runs (160 atoms): 30 to 36 s each on one H100.", "HSE06 relaxations and searches for lower states under strain of the perfect supercell, in the DFT code, 5 runs (160 atoms): 50 to 96 s each on one H200.", "HSE06 relaxations and searches for lower states under strain, in the DFT code, 3 runs (160 atoms): 212 to 263 s each on one H100.", "DD-r²SCAN relaxation and search for lower states of the perfect supercell, in the DFT code (160 atoms): 49 s on one H200.", "DD-r²SCAN relaxation and search for lower states, in the DFT code, 3 runs (160 atoms): 40 to 55 s each on one H100.", "r²SCAN relaxation and search for lower states of the perfect supercell, in the DFT code (160 atoms): 339 s on 8 vCPUs (AMD EPYC).", "r²SCAN relaxation and search for lower states, in the DFT code, 3 runs (160 atoms): 225 to 497 s each on 8 vCPUs (AMD EPYC 9755)."]}